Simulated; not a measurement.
{"formula": "Sr2ZnAs2", "space_group": "Ibam", "property": "lattice thermal conductivity", "of": {"temperature_K": 300}, "method": {"name": "the phonons' Boltzmann equation with three-phonon, four-phonon and isotope scattering, and wave-like tunnelling between branches, on forces from r²SCAN+rVV10", "program": "The DFT code, phono3py 4.13 and FourPhonon 1.3, with our own scripts for the force constants", "known_error": "In our test of r²SCAN near 300 K on 44 crystals that are bonded in three dimensions, it lay typically 13% above single crystals' measured values and 50% above polycrystals', and one in ten was off by a factor of 2."}, "notes": ["The crystal is taken as perfectly ordered, and any mixing of its elements on one kind of site, as in a solid solution, would usually lower the conductivity, and greatly if their masses differ widely.", "The conductivity is a mean over directions, for the perfect lattice as it is at 0 K, whether or not that survives to this temperature.", "The force constants were fitted to the forces in 128 randomly displaced supercells, with Born charges found by perturbation theory with r²SCAN.", "The strongest bonds set the cubic forces' share, which says little of a loosely held atom.", "The carriers' medians are weighted by the heat that each mode carries, and that of the free path needn't be the product of the other two. These medians follow whichever modes still carry the heat, so more scattering can raise them.", "Branches are counted from the lowest at each wavevector.", "The phonons' mesh has 990 wavevectors, and a listed mode's share of the heat is that of all its equivalent wavevectors together. The modes nearest Γ also stand for the longer waves that the mesh misses, so their shares, and those of the lowest frequencies, depend on the mesh.", "Tunnelling between branches is in the conductivity, and is left out of the shares of the heat and of the medians.", "Wavevectors q are in the reciprocal axes of the conventional cell. After ≡ comes the shortest equivalent one."], "caution": "The crystal's structure or ground state is in some doubt; see the notes after the results.", "values": {"conductivity_W_per_m_K": 2.2, "conductivity_by_axis_W_per_m_K": {"a": 2.2, "b": 1.9, "c": 2.5}, "isotopically_pure_conductivity_W_per_m_K": 2.2, "conductivity_in_100_nm_grains_W_per_m_K": 1.6, "conductivity_by_axis_within_one_100_nm_grain_W_per_m_K": {"a": 1.6, "b": 1.4, "c": 1.9}, "frequency_below_which_heat_is_carried_in_100_nm_grains_cm-1": {"50%": 55, "90%": 133}, "percent_of_heat_by_the_lowest_three_branches_in_100_nm_grains": 60, "lattice_thermal_diffusivity_mm2_per_s": 1.5, "isochoric_heat_capacity_MJ_per_m3_K": 1.51, "heat_carriers": {"median_free_path_nm": 20, "median_speed_km_per_s": 2.1, "median_lifetime_ps": 8.2, "percent_of_heat_capacity_that_carries_half_the_heat": 1.2}, "frequency_below_which_heat_is_carried_cm-1": {"50%": 45, "90%": 124}, "percent_of_heat_by_frequency_cm-1": {"0 to 20": 17, "20 to 40": 28, "40 to 60": 20, "60 to 80": 8, "80 to 100": 9, "100 to 120": 7, "120 to 140": 5, "140 to 160": 2, "over 160": 3}, "percent_of_heat_by_branch": {"1": 22, "2": 24, "3": 24, "4": 2, "5": 1, "6": 2, "7 to 30": 25}, "modes_that_carry_the_most_heat": [{"branch": 3, "at": "q = (1/9, 1/5, 1/11)", "equivalent_wavevectors": 8, "frequency_cm-1": 38, "speed_km_per_s": 4.0, "lifetime_ps": 19, "percent_of_heat": 2.7}, {"branch": 3, "at": "q = (1/9, 1/5, 0)", "equivalent_wavevectors": 4, "frequency_cm-1": 33, "speed_km_per_s": 4.1, "lifetime_ps": 29, "percent_of_heat": 2.5}, {"branch": 2, "at": "q = (0, 1/5, 0)", "equivalent_wavevectors": 2, "frequency_cm-1": 13, "speed_km_per_s": 2.4, "lifetime_ps": 150, "percent_of_heat": 2.4}, {"branch": 1, "at": "q = (1/9, 0, 0)", "equivalent_wavevectors": 2, "frequency_cm-1": 14, "speed_km_per_s": 2.4, "lifetime_ps": 110, "percent_of_heat": 2.0}, {"branch": 3, "at": "q = (0, 1/5, 1/11)", "equivalent_wavevectors": 4, "frequency_cm-1": 29, "speed_km_per_s": 4.0, "lifetime_ps": 25, "percent_of_heat": 1.9}, {"branch": 2, "at": "q = (1/9, 0, 1/11)", "equivalent_wavevectors": 4, "frequency_cm-1": 18, "speed_km_per_s": 2.4, "lifetime_ps": 60, "percent_of_heat": 1.7}, {"branch": 1, "at": "q = (0, 1/5, 0)", "equivalent_wavevectors": 2, "frequency_cm-1": 11, "speed_km_per_s": 2.1, "lifetime_ps": 130, "percent_of_heat": 1.7}, {"branch": 1, "at": "q = (0, 0, 1/11)", "equivalent_wavevectors": 2, "frequency_cm-1": 11, "speed_km_per_s": 2.2, "lifetime_ps": 130, "percent_of_heat": 1.7}], "heat_capacity_weighted_anharmonic_linewidth_percent_of_frequency": 1.9, "cubic_forces_at_classical_thermal_displacements_percent_of_harmonic": 20, "four_phonon_percent_of_heat_carrying_phonons_scattering": 7, "tunnelling_percent_of_conductivity": 8}, "structure": {"cell": {"a": 6.569, "b": 12.768, "c": 6.334}, "sites": [["Sr", "8j", 0.1949, 0.3605, 0], ["Zn", "4a", 0, 0, 0.25], ["As", "8j", 0.2118, 0.1131, 0]], "relaxed_in": "r²SCAN+rVV10", "starting_structure": "a guess, made by putting other elements into another crystal's structure, and relaxing or resizing it with learned potentials"}, "ground_state": {"method": "r²SCAN+rVV10", "program": "dft", "energy_above_hull_meV_per_atom": 0, "magnetic_order": "none"}, "notes_on_the_results": {"notes": ["The conductivity would be 7% higher without four-phonon scattering, and unchanged in the relaxation-time approximation.", "Our own correction for the longest sound waves, which phono3py's mesh samples poorly, gives 11% of the conductivity.", "The grains' walls are taken to scatter every phonon. The conductivity in grains includes 0.17 W/(m K) of tunnelling, which was calculated again with the walls' scattering added to the modes' widths. The values by axis within one grain include tunnelling.", "Tunnelling isn't calculated again for the mean values without four-phonon scattering and with one isotope of each element, but is held at 0.17 W/(m K).", "By the fitted force constants, the lowest optical mode at Γ is 83 cm⁻¹, with 74% of its kinetic energy on Sr and 16% on Zn; and the lowest mode of the waves that double the cell, at the zone-boundary point q = (0, 0, 1) ≡ (0, 1, 0), is 42 cm⁻¹, moving the atoms mostly along c, with 39% of its kinetic energy on As, 39% on Sr and 22% on Zn. A mode can be low because its atoms are heavy, so these shares needn't show which atom is held most loosely.", "A separate calculation of its harmonic spectrum, by frozen waves, found no imaginary mode at its own wavevectors.", "The remaining notes are on the crystal's structure and ground state.", "At its size, the gap in r²SCAN+rVV10 is typically 20 to 40% too narrow, by our tests, and can be under half the real one."]}, "run_times": {"this_property": ["Drawing of randomly displaced supercells: 1 s on 4 vCPUs (Intel Xeon).", "r²SCAN+rVV10 single point, 132 runs: from 8 s (30 atoms, 12 k-points) to 31 s (50 atoms, 16 k-points) on 16 vCPUs (AMD EPYC), summing to 33 min.", "r²SCAN DFPT permittivity and Born charges with their ground state (10 atoms, 96 k-points, further k-points of its own for the field's response): 49 s on 16 vCPUs (AMD EPYC).", "phono3py and FourPhonon, phonon Boltzmann transport with three-phonon scattering and randomly sampled four-phonon processes, after a fit of force constants to given forces (10 atoms, 990 three-phonon q-points): 3.5 min on 16 vCPUs (AMD EPYC).", "Together these used 9.9 vCPU-hours."]}}